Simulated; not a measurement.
{"material": "P4/mmm FePt(001) on I-4 ZnGa₂Se₄(100)", "family": "metals on semiconductors and insulators", "design": {"substrate": "ZnGa2Se4", "film": "FePt", "fit": 1}, "method": "One abrupt interface between two stoichiometric slabs in vacuum, at 0 K, with the film strained to the substrate. Indices are on the axes of each space group's standard setting. Each crystal was relaxed beforehand in r²SCAN+rVV10 in VASP. The learned potential PET-MAD ranked its faces and endings, and with D3 chose the arrangement, and but for magnetic metals and some other magnets set the film's thinning and inner displacements and each slab's far face, which DFT holds as they are. r²SCAN+rVV10 in our DFT code (PAW, 480 eV, dipole correction) relaxed up to 6 Å on each side of the interface, and the same atoms of each slab alone, for up to three pairs of endings. The values are those of the pair with the highest work of separation less the cost of its two cuts, which is the potential's less what the bare slabs gain in DFT. Band edges are those of the unstrained bulk crystals in HSE06, plus any spin–orbit shift from r²SCAN in VASP, lined up by the atoms' potentials in each slab's middle, and followed to the interface along any field there.", "check_against_measurements": {"summary": "The barriers were compared with published measurements on 249 pairs, whatever face was measured and with a pair's two barriers related by its measured gap, and were 0.45 eV off for electrons and 0.53 for holes (root mean square), with the largest misses on wide gaps. Their differences between two substrates under one metal beat predicting none, though for electrons only narrowly without the gaps of over 5 eV, but those between two metals on one substrate didn't: they were 0.44 eV off against 0.38, though 70% of those measured at 0.2 eV or more had the right sign. The works were compared with those of 62 pairs, mostly from liquid drops on ceramics or glass and then raised by 28% (the median by which the solid metals' calculated surface energies exceed their liquids' measured surface tensions), and were 0.76 J/m² too high on average, most of all on nitrides, SiC and diamond, and their differences were worse than predicting none (1.04 against 0.54 J/m²). The dipole is unchecked. Where two metals' barriers were calculated to differ by 0.65 eV or more, the measured difference was typically a third of that, so a ranking of metals is the calculation's, and may not hold in real contacts. The 25 electron barriers that were calculated at 0.6 eV or less, with 1.5 eV or more for holes, were 0.5 eV too low on average. About a fifth of the library was added after this comparison: most of its magnets, ordered alloys and semimetals, every crystal of over 24 atoms, and those with Pr, Nd or a noble gas. Eleven electron barriers with those metals, seven of them Cr's, were then 0.77 eV off, or 0.43 without Cr on BN, which was 2.2 eV too low. Three more were stopped unfinished.", "properties": {"electron barrier": {"bar": "missed, with an error in a change of substrate of 0.63 eV, against a bar of 0.40 and 1.31 for predicting no change", "least_change_taken_as_resolved": "0.65 eV"}, "hole barrier": {"bar": "missed, with an error in a change of substrate of 0.80 eV, against a bar of 0.40 and 1.71 for predicting no change", "least_change_taken_as_resolved": "0.8 eV"}}, "failed": {"a barrier's change between two metals on one substrate": "an error of 0.44 eV, against a bar of 0.40 and 0.38 for predicting no change", "work of separation": "an error in a change of 1.04 J/m², against a bar of 0.45 and 0.54 for predicting no change"}}, "known_limit": "Against measurements of liquid metals on crystals with a gap, this method's works of separation did worse than predicting no change. They are those of ideal, clean faces, and can be many times the measured ones, above all on diamond, SiC and nitrides. Our DFT code often warns that a k-mesh, which is shifted off Γ, lacks the crystal's symmetry. For 107 bulk crystals with that warning, the HSE06 gaps were within 0.1 eV of VASP's. Its effect on the slabs is untested.", "warnings": ["Nothing tests how far the two crystals would react in time, or whether this interface could be grown. Other faces, endings or oxygen contents can give very different values."], "caution": "Some of these results are doubtful; see the notes after them.", "substrate": {"formula": "ZnGa2Se4", "space_group": "I-4", "lattice_lengths_A": [5.533, 5.533, 10.876], "face": "(100)", "cells_in_the_ending": 1, "outer_planes_before_relaxing": "Se₂, ZnGa₂ at 1.5 Å, Se₄ at 2.9 Å (the cut goes through a plane of Se₄, and leaves it partly filled, with Se₂)", "on_the_relaxed_bare_face": "each element's outermost atom lies at a depth of 0.0 Å for Se, 1.3 Å for Ga and 1.8 Å for Zn", "hse06_gap_eV": 2.43, "r2scan_rvv10_gap_without_spin_orbit_coupling_eV": 2.05, "spin_orbit_coupling_included": true, "bare_ionisation_energy_eV": 6.77, "bare_electron_affinity_eV": 4.34}, "film": {"formula": "FePt", "space_group": "P4/mmm", "lattice_lengths_A": [2.727, 2.727, 3.709], "face": "(001)", "cells_in_the_ending": 1, "outer_planes_before_relaxing": "Fe, Pt at 1.9 Å", "on_the_relaxed_bare_face": "each element's outermost atom lies at a depth of 0.0 Å for Fe and 1.8 Å for Pt", "note": "The lattice lengths are the unstrained crystal's, and the bare levels the strained film's.", "bare_work_function_eV": 4.53}, "fit": "8 cells of FePt(001) on 1 of ZnGa₂Se₄(100), with [100] along [010], in 60.2 Å² and 113 atoms; the film is strained by +1.4% and −0.3% in the plane and −0.6% along its normal", "values": {"electron_barrier_eV": 1.52, "hole_barrier_eV": 0.91, "work_of_separation_J_per_m2": 1.92, "shortest_distance_across_A": 2.44, "interface_dipole_eV": -1.33}, "standard_errors": {}, "definitions": {"electron_barrier_eV": "The substrate's conduction edge less the Fermi level.", "hole_barrier_eV": "The Fermi level less the substrate's valence edge.", "work_of_separation_J_per_m2": "The energy to part the interface into two relaxed slabs, with the film still strained.", "shortest_distance_across_A": "The shortest distance between an atom of the substrate and one of the film.", "interface_dipole_eV": "How far joining raises the film's levels against the substrate's, from where a common vacuum level puts them."}, "search": ["the learned potential PET-MAD, with D3's dispersion, relaxed 32 placings of 2 pairs of endings, and has a work of separation of 2.68 J/m² for this one", "ZnGa₂Se₄ ends, before relaxing and in one cell of its face, in Se₂, ZnGa₂ at 1.5 Å, Se₄ at 2.9 Å (the cut goes through a plane of Se₄, and leaves it partly filled, with Se₂)", "FePt ends, before relaxing and in one cell of its face, in Fe, Pt at 1.9 Å", "the potential has no spin, and was given Cr in place of Fe", "in the search, ferromagnetic FePt kept its bulk's structure throughout"], "other_endings": [], "bonding": "shortest distance across 2.44 Å (Fe–Se, the film's atom first); contacts within 1.17 times their covalent radii and 0.7 Å of both atoms' shortest: Fe–Se 13.3 per nm² at 2.44–2.60 Å, Fe–Zn 1.7 per nm² at 2.50 Å, Fe–Ga 6.6 per nm² at 2.52–2.71 Å", "structure": {"cell_A": [[5.533, 0.0, 0.0], [0.0, 10.876, 0.0], [0.0, 0.0, 48.0]], "symbols": "Se Se Zn Ga Ga Se Se Se Se Zn Ga Ga Se Se Se Se Zn Ga Ga Se Se Se Se Zn Ga Ga Se Se Se Se Zn Ga Ga Se Se Se Se Zn Ga Ga Se Se Se Se Zn Ga Ga Se Se Pt Fe Pt Fe Pt Fe Pt Fe Pt Fe Pt Fe Pt Fe Pt Fe Pt Fe Pt Fe Pt Fe Pt Fe Pt Fe Pt Fe Pt Fe Pt Fe Pt Fe Pt Fe Pt Fe Pt Fe Pt Fe Pt Fe Pt Fe Pt Fe Pt Fe Pt Fe Pt Fe Pt Fe Pt Fe Pt Fe Pt Fe Pt Fe", "substrate_atoms": 49, "positions_from_the_learned_potential_A": [[1.45, 1.27, 7.13], [4.11, 4.16, 7.23], [0.33, 0.43, 8.97], [5.2, 5.01, 9.06], [2.74, 2.65, 8.48], [4.11, 6.92, 10.0], [1.46, 9.43, 10.05], [1.4, 3.94, 10.19], [4.12, 1.5, 10.2], [2.76, 5.48, 11.51], [2.79, 10.86, 11.5], [0.01, 8.17, 11.51], [1.34, 1.43, 12.81], [4.23, 4.01, 12.84], [4.06, 9.43, 12.95], [1.44, 6.89, 12.98], [0.0, 0.0, 14.28], [0.0, 5.44, 14.28], [2.77, 2.72, 14.28], [4.1, 6.89, 15.57], [1.47, 9.43, 15.61], [1.29, 3.99, 15.72], [4.2, 1.45, 15.75], [2.77, 5.44, 17.05], [2.77, 0.0, 17.05], [0.0, 8.16, 17.05], [1.33, 1.45, 18.34], [4.24, 3.99, 18.38], [4.06, 9.43, 18.48], [1.44, 6.89, 18.52], [0.0, 0.0, 19.81], [0.0, 5.44, 19.81], [2.77, 2.72, 19.81], [4.09, 6.87, 21.1], [1.44, 9.35, 21.03], [1.31, 4.01, 21.27], [4.2, 1.44, 21.27], [2.73, 5.51, 22.63], [2.74, 10.77, 22.45], [0.02, 8.12, 22.56], [1.34, 1.23, 23.8], [4.29, 4.39, 24.2], [4.18, 9.53, 23.93], [1.27, 6.84, 24.12], [2.7, 8.34, 25.59], [4.19, 5.97, 26.28], [3.0, 2.49, 24.81], [1.39, 3.45, 26.48], [4.21, 0.76, 26.43], [1.45, 3.4, 40.87], [0.07, 4.76, 39.02], [1.45, 3.4, 37.18], [0.07, 4.76, 35.34], [1.45, 3.4, 33.5], [0.07, 4.76, 31.65], [1.45, 3.4, 29.81], [0.07, 4.76, 27.97], [1.45, 0.68, 40.87], [0.07, 2.04, 39.02], [1.45, 0.68, 37.18], [0.07, 2.04, 35.34], [1.45, 0.68, 33.5], [0.07, 2.04, 31.65], [1.45, 0.68, 29.81], [0.07, 2.04, 27.97], [1.45, 8.84, 40.87], [0.07, 10.2, 39.02], [1.45, 8.84, 37.18], [0.07, 10.2, 35.34], [1.45, 8.84, 33.5], [0.07, 10.2, 31.65], [1.45, 8.84, 29.81], [0.07, 10.2, 27.97], [1.45, 6.12, 40.87], [0.07, 7.48, 39.02], [1.45, 6.12, 37.18], [0.07, 7.48, 35.34], [1.45, 6.12, 33.5], [0.07, 7.48, 31.65], [1.45, 6.12, 29.81], [0.07, 7.48, 27.97], [4.22, 3.4, 40.87], [2.83, 4.76, 39.02], [4.22, 3.4, 37.18], [2.83, 4.76, 35.34], [4.22, 3.4, 33.5], [2.83, 4.76, 31.65], [4.22, 3.4, 29.81], [2.83, 4.76, 27.97], [4.22, 0.68, 40.87], [2.83, 2.04, 39.02], [4.22, 0.68, 37.18], [2.83, 2.04, 35.34], [4.22, 0.68, 33.5], [2.83, 2.04, 31.65], [4.22, 0.68, 29.81], [2.83, 2.04, 27.97], [4.22, 8.84, 40.87], [2.83, 10.2, 39.02], [4.22, 8.84, 37.18], [2.83, 10.2, 35.34], [4.22, 8.84, 33.5], [2.83, 10.2, 31.65], [4.22, 8.84, 29.81], [2.83, 10.2, 27.97], [4.22, 6.12, 40.87], [2.83, 7.48, 39.02], [4.22, 6.12, 37.18], [2.83, 7.48, 35.34], [4.22, 6.12, 33.5], [2.83, 7.48, 31.65], [4.22, 6.12, 29.81], [2.83, 7.48, 27.97]], "relaxed_positions_A": [[1.45, 1.27, 7.13], [4.11, 4.16, 7.23], [0.33, 0.43, 8.97], [5.2, 5.01, 9.06], [2.74, 2.65, 8.48], [4.11, 6.92, 10.0], [1.46, 9.43, 10.05], [1.4, 3.94, 10.19], [4.12, 1.5, 10.2], [2.76, 5.48, 11.51], [2.79, 10.86, 11.5], [0.01, 8.17, 11.51], [1.34, 1.43, 12.81], [4.23, 4.01, 12.84], [4.06, 9.43, 12.95], [1.44, 6.89, 12.98], [0.0, 0.0, 14.28], [0.0, 5.44, 14.28], [2.77, 2.72, 14.28], [4.1, 6.89, 15.57], [1.47, 9.43, 15.61], [1.29, 3.99, 15.72], [4.2, 1.45, 15.75], [2.77, 5.44, 17.05], [2.77, 0.0, 17.05], [0.0, 8.16, 17.05], [1.33, 1.45, 18.34], [4.24, 3.99, 18.38], [4.06, 9.43, 18.48], [1.44, 6.89, 18.52], [0.0, 0.0, 19.81], [0.0, 5.44, 19.81], [2.77, 2.72, 19.81], [4.08, 6.88, 21.08], [1.46, 9.35, 21.03], [1.3, 4.0, 21.28], [4.2, 1.44, 21.28], [2.73, 5.52, 22.61], [2.72, 10.8, 22.46], [0.01, 8.13, 22.53], [1.32, 1.2, 23.85], [4.33, 4.41, 24.14], [4.22, 9.57, 23.92], [1.24, 6.82, 24.1], [2.77, 8.26, 25.44], [4.22, 5.99, 26.17], [2.97, 2.56, 24.74], [1.48, 3.64, 26.46], [4.23, 0.95, 26.35], [1.51, 3.49, 40.8], [0.13, 4.85, 38.96], [1.51, 3.49, 37.11], [0.13, 4.85, 35.27], [1.51, 3.49, 33.43], [0.1, 4.89, 31.6], [1.5, 3.49, 29.87], [0.08, 4.94, 28.0], [1.51, 0.77, 40.8], [0.13, 2.13, 38.96], [1.51, 0.77, 37.11], [0.13, 2.13, 35.27], [1.51, 0.77, 33.43], [0.1, 2.1, 31.61], [1.51, 0.75, 29.84], [0.18, 2.1, 27.98], [1.51, 8.93, 40.8], [0.13, 10.29, 38.96], [1.51, 8.93, 37.11], [0.13, 10.29, 35.27], [1.51, 8.93, 33.43], [0.12, 10.2, 31.56], [1.53, 8.92, 29.63], [0.24, 10.42, 27.91], [1.51, 6.21, 40.8], [0.13, 7.57, 38.96], [1.51, 6.21, 37.11], [0.13, 7.57, 35.27], [1.51, 6.21, 33.43], [0.12, 7.63, 31.56], [1.51, 6.23, 29.8], [0.26, 7.47, 27.8], [4.28, 3.49, 40.8], [2.89, 4.85, 38.96], [4.28, 3.49, 37.11], [2.89, 4.85, 35.27], [4.28, 3.49, 33.43], [2.92, 4.9, 31.6], [4.27, 3.48, 29.74], [2.88, 4.89, 28.02], [4.28, 0.77, 40.8], [2.89, 2.13, 38.96], [4.28, 0.77, 37.11], [2.89, 2.13, 35.27], [4.28, 0.77, 33.43], [2.92, 2.11, 31.62], [4.27, 0.75, 29.79], [2.79, 2.09, 28.0], [4.28, 8.93, 40.8], [2.89, 10.29, 38.96], [4.28, 8.93, 37.11], [2.89, 10.29, 35.27], [4.28, 8.93, 33.43], [2.91, 10.2, 31.56], [4.3, 8.93, 29.55], [2.82, 10.3, 27.82], [4.28, 6.21, 40.8], [2.89, 7.57, 38.96], [4.28, 6.21, 37.11], [2.89, 7.57, 35.27], [4.28, 6.21, 33.43], [2.91, 7.63, 31.56], [4.28, 6.23, 29.74], [2.87, 7.49, 27.82]], "largest_force_eV_per_A": 0.074}, "notes_on_the_results": {"warnings": ["ZnGa₂Se₄'s bare levels, and so the dipole, are those of its partly filled plane, and may be far from a real surface's. So may the line-up, where the crystals hardly bond.", "The joined cell has rearranged, moving an atom of Zn in ZnGa₂Se₄ by 3.8 Å, and another search could end elsewhere.", "The crystals have begun to react or mix, and the values include that. These atoms have lost at least half of their shortest bonds to their own crystal, and are bonded to the other: 1 Ga of ZnGa₂Se₄ (from Se to Fe), 1 Se of ZnGa₂Se₄ (from Ga to Fe) and 1 Se of ZnGa₂Se₄ (from Zn to Fe)."]}, "run_times": ["structure search with the learned potential PET-MAD and D3 (113 atoms): 268 s on 16 vCPUs (AMD EPYC).", "r²SCAN+rVV10 potentials and edges of a bulk crystal in our DFT code (7 atoms): 11 s on 16 vCPUs (AMD EPYC).", "HSE06 band edges of a bulk crystal in our DFT code (7 atoms): 11 s on 16 vCPUs (AMD EPYC).", "r²SCAN+rVV10 relaxation of a slab in our DFT code, 4 runs (49 to 113 atoms): 57 to 3,952 s each on 16 vCPUs (AMD EPYC).", "r²SCAN+rVV10 single point of a slab in our DFT code (113 atoms): 404 s on 60 vCPUs (AMD EPYC).", "r²SCAN+rVV10 single point of a slab in our DFT code, 2 runs (49 to 64 atoms): 82 to 217 s each on 16 vCPUs (AMD EPYC)."]}